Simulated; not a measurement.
{"material": "P-4m2 AlGaAs₂(001) [zincblende (100)] on I-42d SiO₂(001)", "family": "junctions of semiconductors and insulators", "design": {"substrate": "SiO2 I-42d", "film": "AlGaAs2", "fit": 1}, "method": "One abrupt interface between two stoichiometric slabs in vacuum, at 0 K, with the film strained to the substrate. Indices are on the axes of each space group's standard setting. Each crystal was relaxed beforehand in r²SCAN+rVV10 in VASP. The learned potential PET-MAD ranked its faces and endings, and with D3 chose the arrangement, and but for magnetic metals and some other magnets set the film's thinning and inner displacements and each slab's far face, which DFT holds as they are. r²SCAN+rVV10 in our DFT code (PAW, 480 eV, dipole correction) relaxed up to 6 Å on each side of the interface, and the same atoms of each slab alone, for up to three pairs of endings. The values are those of the pair with the highest work of separation less the cost of its two cuts, which is the potential's less what the bare slabs gain in DFT. Band edges are those of the unstrained bulk crystals in HSE06, plus any spin–orbit shift from r²SCAN in VASP, lined up by the atoms' potentials in each slab's middle, and followed to the interface along any field there.", "check_against_measurements": {"summary": "The valence offsets were compared with published measurements on 103 pairs, whatever face was measured, and the conduction offsets on 40, many of them derived from measured gaps. They were 0.91 and 0.93 eV off (root mean square). Half of the valence offsets were within 0.38 eV, but 19 missed by over 1 eV, and the worst by 3.9 eV. Sorted afterwards, those with a face that is said to be made neutral by a partly filled plane, or with a warning of a field, did no better than predicting no change, and those with a gap of over 6 eV were about 1.2 eV off. The work and the dipole are unchecked. About a fifth of the library was added after this comparison: most of its magnets, ordered alloys and semimetals, every crystal of over 24 atoms, and those with Pr, Nd or a noble gas.", "properties": {"valence offset": {"bar": "missed, with a mean error in a change of 0.92 eV, against a bar of 0.35 and 1.76 for predicting no change", "least_change_taken_as_resolved": "0.95 eV"}, "conduction offset": {"bar": "missed, with a mean error in a change of 0.70 eV, against a bar of 0.35 and 1.42 for predicting no change", "least_change_taken_as_resolved": "0.95 eV"}}}, "warnings": ["Under this face, AlGaAs₂'s ordered cell has planes with unlike shares of Ga and Al, where a random alloy's are alike. So its bare levels and the values belong to this ordering and ending, and needn't be the alloy's.", "AlGaAs₂ is a small ordered cell, which stands for a crystal whose mixed atoms are usually disordered. Its gap and band edges may differ from a random one's by a few tenths of an eV.", "Nothing tests how far the two crystals would react in time, or whether this interface could be grown. Other faces, endings or oxygen contents can give very different values."], "caution": "Some of these results are doubtful; see the notes after them.", "substrate": {"formula": "SiO2", "space_group": "I-42d", "lattice_lengths_A": [4.886, 4.886, 7.298], "face": "(001)", "cells_in_the_ending": 1, "outer_planes_before_relaxing": "O, Si at 0.9 Å, O₂ at 1.8 Å, Si at 2.7 Å (the cut goes through a plane of O₂, and leaves it partly filled, with O)", "on_the_relaxed_bare_face": "each element's outermost atom lies at a depth of 0.0 Å for O and 1.4 Å for Si", "hse06_gap_eV": 7.83, "r2scan_rvv10_gap_without_spin_orbit_coupling_eV": 6.53, "spin_orbit_coupling_included": false, "bare_ionisation_energy_eV": 11.6, "bare_electron_affinity_eV": 3.77}, "film": {"formula": "AlGaAs2", "space_group": "P-4m2", "lattice_lengths_A": [3.996, 3.996, 5.672], "face": "(001)", "cells_in_the_ending": 2, "outer_planes_before_relaxing": "Ga, As₂ at 1.4 Å, Al₂ at 2.8 Å", "on_the_relaxed_bare_face": "each element's outermost atom lies at a depth of 0.0 Å for Ga, 0.1 Å for As and 1.7 Å for Al", "note": "The lattice lengths are the unstrained crystal's, and the bare levels the strained film's.", "hse06_gap_eV": 1.75, "r2scan_rvv10_gap_without_spin_orbit_coupling_eV": 1.46, "spin_orbit_coupling_included": true, "bare_ionisation_energy_eV": 5.02, "bare_electron_affinity_eV": 3.27}, "fit": "8 cells of AlGaAs₂(001) on 5 of SiO₂(001), with [110] along [120], in 119.3 Å² and 278 atoms; the film is strained by −3.3% and −3.3% in the plane and +3.1% along its normal", "values": {"valence_offset_eV": 4.85, "conduction_offset_eV": -1.23, "work_of_separation_J_per_m2": 0.74, "shortest_distance_across_A": 1.8, "interface_dipole_eV": -1.72, "alignment": "straddling (type I), with the lower conduction edge in AlGaAs₂ and the higher valence edge in AlGaAs₂"}, "standard_errors": {}, "definitions": {"valence_offset_eV": "The film's valence edge less the substrate's.", "conduction_offset_eV": "The film's conduction edge less the substrate's.", "work_of_separation_J_per_m2": "The energy to part the interface into two relaxed slabs, with the film still strained.", "shortest_distance_across_A": "The shortest distance between an atom of the substrate and one of the film.", "interface_dipole_eV": "How far joining raises the film's levels against the substrate's, from where a common vacuum level puts them."}, "search": ["the learned potential PET-MAD, with D3's dispersion, relaxed 32 placings, and has a work of separation of 1.10 J/m² for this one", "SiO₂ ends, before relaxing and in one cell of its face, in O, Si at 0.9 Å, O₂ at 1.8 Å, Si at 2.7 Å (the cut goes through a plane of O₂, and leaves it partly filled, with O)", "AlGaAs₂(001) is made neutral by a partly filled outer plane, and ends, before relaxing and in 2 cells of its face, in Ga, As₂ at 1.4 Å, Al₂ at 2.8 Å", "AlGaAs₂'s indices are on its ordered cell's axes, and its (001) is the (100) face of its parent zincblende"], "other_endings": [], "bonding": "shortest distance across 1.80 Å (Ga–O, the film's atom first); contacts within 1.17 times their covalent radii and 0.7 Å of both atoms' shortest: Ga–O 2.5 per nm² at 1.80–1.99 Å, Ga–Si 0.8 per nm² at 2.32 Å, As–Si 0.8 per nm² at 2.62 Å", "structure": {"cell_A": [[4.886, 9.771, 0.0], [-9.771, 4.886, 0.0], [0.0, 0.0, 56.0]], "symbols": "O Si O O Si O O Si O O Si O O Si O O Si O O Si O O Si O O Si O O Si O O Si O O Si O O Si O O Si O O Si O O Si O O Si O O Si O O Si O O Si O O Si O O Si O O Si O O Si O O Si O O Si O O Si O O Si O O Si O O Si O O Si O O Si O O Si O O Si O O Si O O Si O O Si O O Si O O Si O O Si O O Si O O Si O O Si O O Si O O Si O O Si O O Si O O Si O O Si O O Si O Ga As As Al Al As As Ga Ga As As Al Al As As Ga Ga As As Al Al As As Ga Ga As As Al Al As As Ga Ga As As Al Al As As Ga Ga As As Al Al As As Ga Ga As As Al Al As As Ga Ga As As Al Al As As Ga Ga As As Al Al As As Ga Ga As As Al Al As As Ga Ga As As Al Al As As Ga Ga As As Al Al As As Ga Ga As As Al Al As As Ga Ga As As Al Al As As Ga Ga As As Al Al As As Ga Ga As As Al Al As As Ga", "substrate_atoms": 150, "positions_from_the_learned_potential_A": [[-2.71, 8.05, 7.57], [-2.2, 9.16, 8.45], [-0.68, 9.41, 8.87], [-3.1, 5.3, 9.31], [-4.55, 5.08, 9.99], [-0.26, 6.45, 10.61], [-4.33, 8.88, 11.17], [-4.83, 7.49, 11.8], [-3.69, 6.84, 12.73], [-1.26, 7.82, 12.67], [-2.44, 7.33, 13.63], [-2.97, 8.55, 14.55], [-1.92, 6.11, 14.55], [-2.44, 9.77, 15.46], [-1.22, 9.24, 16.37], [-3.66, 5.41, 16.37], [-4.89, 4.89, 17.28], [-0.53, 6.11, 18.19], [-4.36, 8.55, 18.19], [-4.89, 7.33, 19.11], [-3.61, 6.8, 19.94], [-1.21, 8.02, 19.93], [-2.38, 7.36, 20.81], [-3.0, 8.46, 21.84], [-1.62, 6.11, 21.5], [-2.63, 9.57, 22.93], [-1.16, 9.3, 23.53], [-3.68, 5.92, 22.95], [-4.57, 5.82, 24.29], [-5.16, 7.31, 24.65], [-2.71, 12.93, 7.57], [-7.09, 4.27, 8.45], [-5.57, 4.53, 8.87], [-3.1, 10.19, 9.31], [-4.55, 9.97, 9.99], [-0.26, 11.33, 10.61], [-4.33, 13.77, 11.17], [-4.83, 12.38, 11.8], [-3.69, 11.72, 12.73], [-1.26, 12.7, 12.67], [-2.44, 12.21, 13.63], [-2.97, 13.44, 14.55], [-1.92, 10.99, 14.55], [-7.33, 4.89, 15.46], [-6.11, 4.36, 16.37], [-3.66, 10.3, 16.37], [-4.89, 9.77, 17.28], [-0.53, 10.99, 18.19], [-4.36, 13.44, 18.19], [-4.89, 12.21, 19.11], [-3.74, 11.83, 20.16], [-1.21, 12.52, 20.18], [-2.49, 12.19, 21.11], [-2.71, 13.48, 22.08], [-2.46, 11.0, 22.21], [-7.15, 4.95, 23.01], [-5.85, 4.84, 23.95], [-3.74, 9.53, 24.16], [-5.15, 8.92, 24.74], [-5.13, 12.83, 25.31], [-7.59, 8.05, 7.57], [-7.09, 9.16, 8.45], [-5.57, 9.41, 8.87], [-7.98, 5.3, 9.31], [-9.44, 5.08, 9.99], [-5.14, 6.45, 10.61], [0.55, 4.0, 11.17], [0.06, 2.61, 11.8], [-8.57, 6.84, 12.73], [-6.14, 7.82, 12.67], [-7.33, 7.33, 13.63], [-7.86, 8.55, 14.55], [-6.8, 6.11, 14.55], [2.44, 4.89, 15.46], [-6.11, 9.24, 16.37], [-8.55, 5.41, 16.37], [0.0, 0.0, 17.28], [-5.41, 6.11, 18.19], [0.53, 3.66, 18.19], [0.0, 2.44, 19.11], [-8.51, 6.82, 20.0], [-6.05, 7.78, 20.12], [-7.35, 7.36, 20.97], [-7.81, 8.66, 21.8], [-7.01, 6.24, 22.09], [2.47, 5.06, 22.61], [-6.33, 9.54, 23.85], [-8.42, 5.0, 24.09], [-4.79, 13.82, 24.17], [0.83, 4.92, 25.49], [2.18, 8.05, 7.57], [2.69, 9.16, 8.45], [4.2, 9.41, 8.87], [1.79, 5.3, 9.31], [0.33, 5.08, 9.99], [-5.14, 11.33, 10.61], [0.55, 8.88, 11.17], [0.06, 7.49, 11.8], [1.2, 6.84, 12.73], [3.63, 7.82, 12.67], [2.44, 7.33, 13.63], [1.92, 8.55, 14.55], [2.97, 6.11, 14.55], [2.44, 9.77, 15.46], [3.66, 9.24, 16.37], [1.22, 5.41, 16.37], [-0.0, 4.89, 17.28], [-5.41, 10.99, 18.19], [0.53, 8.55, 18.19], [0.0, 7.33, 19.11], [1.21, 6.68, 19.96], [3.6, 7.93, 19.87], [2.46, 7.28, 20.77], [1.81, 8.49, 21.63], [-6.56, 11.01, 21.64], [2.39, 9.55, 22.66], [3.94, 9.09, 23.02], [1.16, 5.84, 23.1], [0.13, 5.72, 24.33], [-0.1, 7.28, 24.73], [-2.71, 3.16, 7.57], [-2.2, 4.27, 8.45], [-0.68, 4.53, 8.87], [1.79, 10.19, 9.31], [0.33, 9.97, 9.99], [-0.26, 1.56, 10.61], [-4.33, 4.0, 11.17], [-4.83, 2.61, 11.8], [-3.69, 1.95, 12.73], [-1.26, 2.93, 12.67], [-2.44, 2.44, 13.63], [-2.97, 3.66, 14.55], [-1.92, 1.22, 14.55], [-2.44, 4.89, 15.46], [-1.22, 4.36, 16.37], [1.22, 10.3, 16.37], [-0.0, 9.77, 17.28], [-0.53, 1.22, 18.19], [-4.36, 3.66, 18.19], [-0.0, 12.21, 19.11], [-3.64, 2.03, 20.05], [-1.16, 2.84, 20.16], [-2.46, 2.47, 21.03], [-2.75, 3.73, 21.98], [-2.27, 1.24, 22.08], [-2.3, 5.15, 22.6], [-1.24, 5.01, 23.81], [1.47, 9.44, 23.98], [0.03, 8.85, 24.5], [-3.57, 5.27, 25.39], [-4.38, 9.66, 48.43], [3.67, 9.95, 48.37], [-5.09, 11.82, 48.37], [0.51, 1.11, 46.83], [-3.15, 12.1, 46.83], [2.33, 7.82, 45.35], [-3.76, 13.94, 45.35], [-4.38, 9.66, 43.9], [4.17, 8.44, 43.9], [3.56, 10.27, 42.43], [-4.99, 11.49, 42.43], [0.51, 1.11, 40.97], [-3.15, 12.1, 40.97], [2.34, 7.83, 39.51], [-3.76, 13.93, 39.51], [-4.38, 9.66, 38.05], [4.17, 8.44, 38.05], [3.56, 10.27, 36.58], [-4.99, 11.49, 36.58], [0.51, 1.11, 35.12], [-3.15, 12.1, 35.12], [2.34, 7.83, 33.66], [-3.76, 13.93, 33.66], [-4.39, 9.68, 32.16], [4.18, 8.41, 32.16], [3.58, 10.25, 30.72], [-4.98, 11.47, 30.61], [0.53, 1.15, 29.25], [-3.1, 12.34, 29.31], [2.01, 7.79, 27.63], [-8.3, 4.37, 27.75], [-5.5, 13.24, 27.19], [-6.82, 4.77, 48.43], [1.23, 5.06, 48.37], [-7.54, 6.93, 48.37], [2.95, 5.99, 46.83], [-5.6, 7.22, 46.83], [-0.11, 2.94, 45.35], [-6.2, 9.05, 45.35], [-6.82, 4.77, 43.9], [1.73, 3.55, 43.9], [1.12, 5.39, 42.43], [-7.43, 6.61, 42.43], [2.95, 5.99, 40.97], [-5.6, 7.21, 40.97], [-0.1, 2.94, 39.51], [-6.21, 9.05, 39.51], [-6.82, 4.77, 38.05], [1.73, 3.55, 38.05], [1.12, 5.39, 36.58], [-7.43, 6.61, 36.58], [2.95, 5.99, 35.12], [-5.6, 7.21, 35.12], [-0.1, 2.94, 33.66], [-6.21, 9.05, 33.66], [-6.85, 4.88, 32.21], [1.73, 3.58, 32.18], [1.19, 5.35, 30.62], [-7.42, 6.71, 30.7], [2.99, 6.04, 29.02], [-5.58, 7.24, 29.13], [-0.51, 2.78, 27.78], [-6.0, 9.07, 27.28], [1.36, 3.84, 26.82], [0.51, 7.22, 48.43], [-1.22, 12.39, 48.37], [-0.21, 9.37, 48.37], [-4.38, 3.55, 46.83], [1.73, 9.66, 46.83], [-2.55, 10.26, 45.35], [1.13, 11.49, 45.35], [0.51, 7.22, 43.9], [-0.71, 10.88, 43.9], [-1.32, 12.71, 42.43], [-0.1, 9.05, 42.43], [-4.37, 3.55, 40.97], [1.73, 9.66, 40.97], [-2.54, 10.27, 39.51], [1.12, 11.49, 39.51], [0.51, 7.22, 38.05], [-0.71, 10.88, 38.05], [-1.32, 12.71, 36.58], [-0.1, 9.05, 36.58], [-4.37, 3.55, 35.12], [1.73, 9.66, 35.12], [-2.54, 10.27, 33.66], [1.12, 11.49, 33.66], [0.56, 7.09, 32.21], [-0.7, 10.84, 32.23], [-1.36, 12.74, 30.92], [-0.07, 8.94, 30.88], [-4.53, 3.7, 29.44], [1.71, 9.49, 29.37], [-1.93, 10.48, 28.16], [0.58, 11.34, 28.18], [-0.35, 10.02, 26.47], [-1.93, 2.33, 48.43], [-3.66, 7.5, 48.37], [-2.65, 4.49, 48.37], [-1.93, 8.44, 46.83], [-0.71, 4.77, 46.83], [-5.0, 5.38, 45.35], [-1.31, 6.61, 45.35], [-1.93, 2.33, 43.9], [-3.15, 6.0, 43.9], [-3.76, 7.83, 42.43], [-2.54, 4.16, 42.43], [-1.93, 8.44, 40.97], [-0.71, 4.77, 40.97], [-4.99, 5.38, 39.51], [-1.32, 6.6, 39.51], [-1.93, 2.33, 38.05], [-3.15, 6.0, 38.05], [-3.76, 7.83, 36.58], [-2.54, 4.16, 36.58], [-1.93, 8.44, 35.12], [-0.71, 4.77, 35.12], [-4.99, 5.38, 33.66], [-1.32, 6.6, 33.66], [-1.94, 2.31, 32.18], [-3.17, 6.01, 32.17], [-3.8, 7.86, 30.69], [-2.54, 4.16, 30.74], [-1.83, 8.32, 29.37], [-0.74, 4.74, 29.21], [-5.43, 5.24, 27.88], [-1.16, 6.65, 27.75], [-3.27, 5.74, 27.12]], "relaxed_positions_A": [[-2.71, 8.05, 7.57], [-2.2, 9.16, 8.45], [-0.68, 9.41, 8.87], [-3.1, 5.3, 9.31], [-4.55, 5.08, 9.99], [-0.26, 6.45, 10.61], [-4.33, 8.88, 11.17], [-4.83, 7.49, 11.8], [-3.69, 6.84, 12.73], [-1.26, 7.82, 12.67], [-2.44, 7.33, 13.63], [-2.97, 8.55, 14.55], [-1.92, 6.11, 14.55], [-2.44, 9.77, 15.46], [-1.22, 9.24, 16.37], [-3.66, 5.41, 16.37], [-4.89, 4.89, 17.28], [-0.53, 6.11, 18.19], [-4.36, 8.55, 18.19], [-4.89, 7.33, 19.11], [-3.6, 6.79, 19.92], [-1.22, 8.02, 19.91], [-2.39, 7.36, 20.81], [-3.02, 8.47, 21.81], [-1.62, 6.12, 21.49], [-2.65, 9.56, 22.94], [-1.16, 9.28, 23.47], [-3.67, 5.93, 22.96], [-4.56, 5.8, 24.3], [-5.15, 7.29, 24.65], [-2.71, 12.93, 7.57], [-7.09, 4.27, 8.45], [-5.57, 4.53, 8.87], [-3.1, 10.19, 9.31], [-4.55, 9.97, 9.99], [-0.26, 11.33, 10.61], [-4.33, 13.77, 11.17], [-4.83, 12.38, 11.8], [-3.69, 11.72, 12.73], [-1.26, 12.7, 12.67], [-2.44, 12.21, 13.63], [-2.97, 13.44, 14.55], [-1.92, 10.99, 14.55], [-7.33, 4.89, 15.46], [-6.11, 4.36, 16.37], [-3.66, 10.3, 16.37], [-4.89, 9.77, 17.28], [-0.53, 10.99, 18.19], [-4.36, 13.44, 18.19], [-4.89, 12.21, 19.11], [-3.73, 11.82, 20.14], [-1.21, 12.5, 20.17], [-2.49, 12.18, 21.11], [-2.68, 13.5, 22.03], [-2.49, 11.0, 22.21], [-7.14, 4.95, 22.99], [-5.83, 4.82, 23.9], [-3.74, 9.51, 24.16], [-5.16, 8.9, 24.78], [-5.11, 12.79, 25.32], [-7.59, 8.05, 7.57], [-7.09, 9.16, 8.45], [-5.57, 9.41, 8.87], [-7.98, 5.3, 9.31], [-9.44, 5.08, 9.99], [-5.14, 6.45, 10.61], [0.55, 4.0, 11.17], [0.06, 2.61, 11.8], [-8.57, 6.84, 12.73], [-6.14, 7.82, 12.67], [-7.33, 7.33, 13.63], [-7.86, 8.55, 14.55], [-6.8, 6.11, 14.55], [2.44, 4.89, 15.46], [-6.11, 9.24, 16.37], [-8.55, 5.41, 16.37], [0.0, 0.0, 17.28], [-5.41, 6.11, 18.19], [0.53, 3.66, 18.19], [0.0, 2.44, 19.11], [-8.51, 6.82, 19.99], [-6.05, 7.78, 20.11], [-7.36, 7.37, 20.97], [-7.82, 8.68, 21.77], [-7.02, 6.26, 22.08], [2.48, 5.05, 22.62], [-6.32, 9.5, 23.82], [-8.42, 4.98, 24.05], [-4.79, 13.81, 24.21], [0.85, 4.91, 25.48], [2.18, 8.05, 7.57], [2.69, 9.16, 8.45], [4.2, 9.41, 8.87], [1.79, 5.3, 9.31], [0.33, 5.08, 9.99], [-5.14, 11.33, 10.61], [0.55, 8.88, 11.17], [0.06, 7.49, 11.8], [1.2, 6.84, 12.73], [3.63, 7.82, 12.67], [2.44, 7.33, 13.63], [1.92, 8.55, 14.55], [2.97, 6.11, 14.55], [2.44, 9.77, 15.46], [3.66, 9.24, 16.37], [1.22, 5.41, 16.37], [0.0, 4.89, 17.28], [-5.41, 10.99, 18.19], [0.53, 8.55, 18.19], [0.0, 7.33, 19.11], [1.22, 6.69, 19.95], [3.6, 7.93, 19.86], [2.46, 7.28, 20.78], [1.82, 8.49, 21.63], [-6.56, 11.0, 21.63], [2.39, 9.56, 22.68], [3.92, 9.12, 23.07], [1.18, 5.84, 23.09], [0.15, 5.73, 24.34], [-0.1, 7.29, 24.7], [-2.71, 3.16, 7.57], [-2.2, 4.27, 8.45], [-0.68, 4.53, 8.87], [1.79, 10.19, 9.31], [0.33, 9.97, 9.99], [-0.26, 1.56, 10.61], [-4.33, 4.0, 11.17], [-4.83, 2.61, 11.8], [-3.69, 1.95, 12.73], [-1.26, 2.93, 12.67], [-2.44, 2.44, 13.63], [-2.97, 3.66, 14.55], [-1.92, 1.22, 14.55], [-2.44, 4.89, 15.46], [-1.22, 4.36, 16.37], [1.22, 10.3, 16.37], [0.0, 9.77, 17.28], [-0.53, 1.22, 18.19], [-4.36, 3.66, 18.19], [0.0, 12.21, 19.11], [-3.63, 2.03, 20.03], [-1.16, 2.85, 20.14], [-2.45, 2.48, 21.03], [-2.75, 3.74, 21.97], [-2.28, 1.24, 22.06], [-2.29, 5.15, 22.61], [-1.21, 5.01, 23.8], [1.43, 9.48, 23.97], [0.0, 8.87, 24.51], [-3.57, 5.21, 25.38], [-4.39, 9.67, 48.43], [3.66, 9.96, 48.36], [-5.1, 11.83, 48.36], [0.5, 1.12, 46.83], [-3.16, 12.12, 46.83], [2.32, 7.84, 45.34], [-3.77, 13.95, 45.35], [-4.39, 9.67, 43.89], [4.16, 8.45, 43.89], [3.55, 10.29, 42.43], [-5.0, 11.51, 42.43], [0.5, 1.12, 40.97], [-3.16, 12.11, 40.97], [2.33, 7.84, 39.5], [-3.78, 13.95, 39.5], [-4.39, 9.67, 38.04], [4.16, 8.45, 38.04], [3.55, 10.29, 36.58], [-5.0, 11.51, 36.58], [0.5, 1.12, 35.12], [-3.16, 12.11, 35.12], [2.33, 7.84, 33.66], [-3.78, 13.95, 33.66], [-4.39, 9.69, 32.18], [4.16, 8.43, 32.18], [3.57, 10.28, 30.74], [-5.0, 11.48, 30.63], [0.5, 1.16, 29.27], [-3.12, 12.35, 29.34], [2.0, 7.83, 27.61], [-8.34, 4.36, 27.74], [-5.54, 13.26, 27.21], [-6.83, 4.79, 48.43], [1.22, 5.07, 48.36], [-7.55, 6.95, 48.36], [2.94, 6.01, 46.83], [-5.61, 7.23, 46.83], [-0.12, 2.95, 45.34], [-6.21, 9.07, 45.35], [-6.83, 4.79, 43.89], [1.72, 3.57, 43.89], [1.11, 5.4, 42.43], [-7.44, 6.62, 42.43], [2.94, 6.01, 40.97], [-5.61, 7.23, 40.97], [-0.11, 2.95, 39.5], [-6.22, 9.06, 39.5], [-6.83, 4.79, 38.04], [1.72, 3.57, 38.04], [1.11, 5.4, 36.58], [-7.44, 6.62, 36.58], [2.94, 6.01, 35.12], [-5.61, 7.23, 35.12], [-0.11, 2.95, 33.66], [-6.22, 9.06, 33.66], [-6.86, 4.9, 32.22], [1.72, 3.6, 32.18], [1.16, 5.36, 30.61], [-7.42, 6.72, 30.69], [2.96, 6.09, 29.05], [-5.57, 7.23, 29.15], [-0.49, 2.8, 27.76], [-5.99, 9.09, 27.26], [1.39, 3.84, 26.83], [0.5, 7.23, 48.43], [-1.23, 12.4, 48.36], [-0.22, 9.39, 48.36], [-4.39, 3.57, 46.83], [1.72, 9.67, 46.83], [-2.56, 10.28, 45.34], [1.12, 11.51, 45.35], [0.5, 7.23, 43.89], [-0.72, 10.9, 43.89], [-1.33, 12.73, 42.43], [-0.11, 9.06, 42.43], [-4.38, 3.56, 40.97], [1.72, 9.67, 40.97], [-2.55, 10.28, 39.5], [1.11, 11.5, 39.5], [0.5, 7.23, 38.04], [-0.72, 10.9, 38.04], [-1.33, 12.73, 36.58], [-0.11, 9.06, 36.58], [-4.38, 3.56, 35.12], [1.72, 9.67, 35.12], [-2.55, 10.28, 33.66], [1.11, 11.5, 33.66], [0.55, 7.12, 32.22], [-0.71, 10.85, 32.24], [-1.37, 12.76, 30.93], [-0.09, 8.96, 30.88], [-4.54, 3.73, 29.45], [1.71, 9.52, 29.38], [-1.95, 10.48, 28.18], [0.54, 11.34, 28.19], [-0.4, 10.07, 26.45], [-1.94, 2.35, 48.43], [-3.67, 7.52, 48.36], [-2.66, 4.5, 48.36], [-1.94, 8.45, 46.83], [-0.72, 4.79, 46.83], [-5.01, 5.39, 45.34], [-1.32, 6.62, 45.35], [-1.94, 2.35, 43.89], [-3.17, 6.01, 43.89], [-3.78, 7.84, 42.43], [-2.55, 4.18, 42.43], [-1.94, 8.45, 40.97], [-0.72, 4.79, 40.97], [-5.0, 5.4, 39.5], [-1.33, 6.62, 39.5], [-1.94, 2.35, 38.04], [-3.17, 6.01, 38.04], [-3.78, 7.84, 36.58], [-2.55, 4.18, 36.58], [-1.94, 8.45, 35.12], [-0.72, 4.79, 35.12], [-5.0, 5.4, 33.66], [-1.33, 6.62, 33.66], [-1.95, 2.33, 32.2], [-3.18, 6.02, 32.18], [-3.81, 7.87, 30.71], [-2.54, 4.17, 30.74], [-1.85, 8.3, 29.37], [-0.76, 4.78, 29.2], [-5.42, 5.25, 27.84], [-1.18, 6.68, 27.69], [-3.26, 5.75, 27.12]], "largest_force_eV_per_A": 0.061}, "notes_on_the_results": {"known_limit": "Our DFT code often warns that a k-mesh, which is shifted off Γ, lacks the crystal's symmetry. For 107 bulk crystals with that warning, the HSE06 gaps were within 0.1 eV of VASP's. Its effect on the slabs is untested. ", "warnings": ["Alone, the slab of SiO₂ has states deep in its gap, as a face that isn't fully reconstructed does. Its bare levels, the dipole and the work may therefore be far from a real surface's, and so may the line-up where the crystals hardly bond.", "AlGaAs₂'s bare levels, and so the dipole, are those of its partly filled plane, and may be far from a real surface's. So may the line-up, where the crystals hardly bond.", "The joined cell has rearranged, moving an atom of O in SiO₂ by 1.7 Å, and another search could end elsewhere.", "Alone, the slab of SiO₂ has rearranged, moving an atom of O by 2.5 Å. Its bare levels are that slab's, and the work is measured against it.", "Alone, the slab of AlGaAs₂ has rearranged, moving an atom of Ga by 1.2 Å, much as in the joined cell. Its bare levels are that slab's, and the work is measured against it."]}, "run_times": ["structure search with the learned potential PET-MAD and D3 (278 atoms): 1,138 s on 16 vCPUs (AMD EPYC).", "r²SCAN+rVV10 potentials and edges of a bulk crystal in our DFT code, 2 runs (4 to 6 atoms): 6 to 7 s each on 16 vCPUs (AMD EPYC, Intel Xeon).", "HSE06 band edges of a bulk crystal in our DFT code, 2 runs (4 to 6 atoms): 8 to 9 s each on 16 vCPUs (AMD EPYC).", "r²SCAN+rVV10 relaxation of a slab in our DFT code, 4 runs (128 to 278 atoms): 147 to 2,533 s each on 16 vCPUs (AMD EPYC, Intel Xeon).", "r²SCAN+rVV10 single point of a slab in our DFT code, 3 runs (128 to 278 atoms): 44 to 398 s each on 16 vCPUs (AMD EPYC)."]}